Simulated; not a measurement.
{"material": "P4/mmm NbIr(110) on P-3m1 CaCd₂Sb₂(0001)", "family": "metals on semiconductors and insulators", "design": {"substrate": "CaCd2Sb2", "film": "NbIr", "fit": 1}, "method": "One abrupt interface between two stoichiometric slabs in vacuum, at 0 K, with the film strained to the substrate. Indices are on the axes of each space group's standard setting. Each crystal was relaxed beforehand in r²SCAN+rVV10 in VASP. The learned potential PET-MAD ranked its faces and endings, and with D3 chose the arrangement, and but for magnetic metals and some other magnets set the film's thinning and inner displacements and each slab's far face, which DFT holds as they are. r²SCAN+rVV10 in our DFT code (PAW, 480 eV, dipole correction) relaxed up to 6 Å on each side of the interface, and the same atoms of each slab alone, for up to three pairs of endings. The values are those of the pair with the highest work of separation less the cost of its two cuts, which is the potential's less what the bare slabs gain in DFT. Band edges are those of the unstrained bulk crystals in HSE06, plus any spin–orbit shift from r²SCAN in VASP, lined up by the atoms' potentials in each slab's middle, and followed to the interface along any field there.", "check_against_measurements": {"summary": "The barriers were compared with published measurements on 249 pairs, whatever face was measured and with a pair's two barriers related by its measured gap, and were 0.45 eV off for electrons and 0.53 for holes (root mean square), with the largest misses on wide gaps. Their differences between two substrates under one metal beat predicting none, though for electrons only narrowly without the gaps of over 5 eV, but those between two metals on one substrate didn't: they were 0.44 eV off against 0.38, though 70% of those measured at 0.2 eV or more had the right sign. The works were compared with those of 62 pairs, mostly from liquid drops on ceramics or glass and then raised by 28% (the median by which the solid metals' calculated surface energies exceed their liquids' measured surface tensions), and were 0.76 J/m² too high on average, most of all on nitrides, SiC and diamond, and their differences were worse than predicting none (1.04 against 0.54 J/m²). The dipole is unchecked. Where two metals' barriers were calculated to differ by 0.65 eV or more, the measured difference was typically a third of that, so a ranking of metals is the calculation's, and may not hold in real contacts. The 25 electron barriers that were calculated at 0.6 eV or less, with 1.5 eV or more for holes, were 0.5 eV too low on average. About a fifth of the library was added after this comparison: most of its magnets, ordered alloys and semimetals, every crystal of over 24 atoms, and those with Pr, Nd or a noble gas. Eleven electron barriers with those metals, seven of them Cr's, were then 0.77 eV off, or 0.43 without Cr on BN, which was 2.2 eV too low. Three more were stopped unfinished.", "properties": {"electron barrier": {"bar": "missed, with an error in a change of substrate of 0.63 eV, against a bar of 0.40 and 1.31 for predicting no change", "least_change_taken_as_resolved": "0.65 eV"}, "hole barrier": {"bar": "missed, with an error in a change of substrate of 0.80 eV, against a bar of 0.40 and 1.71 for predicting no change", "least_change_taken_as_resolved": "0.8 eV"}}, "failed": {"a barrier's change between two metals on one substrate": "an error of 0.44 eV, against a bar of 0.40 and 0.38 for predicting no change", "work of separation": "an error in a change of 1.04 J/m², against a bar of 0.45 and 0.54 for predicting no change"}}, "known_limit": "Against measurements of liquid metals on crystals with a gap, this method's works of separation did worse than predicting no change. They are those of ideal, clean faces, and can be many times the measured ones, above all on diamond, SiC and nitrides.", "warnings": ["Nothing tests how far the two crystals would react in time, or whether this interface could be grown. Other faces, endings or oxygen contents can give very different values."], "caution": "Some of these results are doubtful; see the notes after them.", "substrate": {"formula": "CaCd2Sb2", "space_group": "P-3m1", "lattice_lengths_A": [4.666, 4.666, 7.579], "face": "(0001)", "cells_in_the_ending": 1, "outer_planes_before_relaxing": "Cd, Sb at 1.0 Å, Ca at 2.8 Å", "on_the_relaxed_bare_face": "each element's outermost atom lies at a depth of 0.0 Å for Cd, 0.6 Å for Sb and 2.5 Å for Ca", "hse06_gap_eV": 0.58, "r2scan_rvv10_gap_without_spin_orbit_coupling_eV": 0.54, "spin_orbit_coupling_included": true, "bare_ionisation_energy_eV": 4.0, "bare_electron_affinity_eV": 3.42}, "film": {"formula": "NbIr", "space_group": "P4/mmm", "lattice_lengths_A": [2.853, 2.853, 3.857], "face": "(110)", "cells_in_the_ending": 1, "outer_planes_before_relaxing": "NbIr, NbIr at 2.0 Å", "on_the_relaxed_bare_face": "each element's outermost atom lies at a depth of 0.0 Å for Nb and 0.1 Å for Ir", "note": "The lattice lengths are the unstrained crystal's, and the bare levels the strained film's.", "bare_work_function_eV": 4.66}, "fit": "6 cells of NbIr(110) on 5 of CaCd₂Sb₂(0001), with [1-10] along [1-100], in 94.3 Å² and 147 atoms; the film is strained by +0.8% and +0.1% in the plane and −0.5% along its normal", "values": {"electron_barrier_eV": 0.35, "hole_barrier_eV": 0.23, "work_of_separation_J_per_m2": 2.25, "shortest_distance_across_A": 2.63, "interface_dipole_eV": 0.89}, "standard_errors": {}, "definitions": {"electron_barrier_eV": "The substrate's conduction edge less the Fermi level.", "hole_barrier_eV": "The Fermi level less the substrate's valence edge.", "work_of_separation_J_per_m2": "The energy to part the interface into two relaxed slabs, with the film still strained.", "shortest_distance_across_A": "The shortest distance between an atom of the substrate and one of the film.", "interface_dipole_eV": "How far joining raises the film's levels against the substrate's, from where a common vacuum level puts them."}, "search": ["the learned potential PET-MAD, with D3's dispersion, relaxed 32 placings, and has a work of separation of 2.28 J/m² for this one", "CaCd₂Sb₂ ends, before relaxing and in one cell of its face, in Cd, Sb at 1.0 Å, Ca at 2.8 Å", "NbIr ends, before relaxing and in one cell of its face, in NbIr, NbIr at 2.0 Å", "NbIr's (110) is (100) on the fcc-like axes that are often used for it"], "other_endings": [], "bonding": "shortest distance across 2.63 Å (Ir–Cd, the film's atom first); contacts within 1.17 times their covalent radii and 0.7 Å of both atoms' shortest: Ir–Cd 8.5 per nm² at 2.63–2.96 Å, Ir–Sb 4.2 per nm² at 2.72–3.00 Å, Nb–Cd 8.5 per nm² at 2.89–3.26 Å, Nb–Sb 6.4 per nm² at 2.92–3.39 Å", "structure": {"cell_A": [[0.0, 8.081, 0.0], [-11.664, -4.041, 0.0], [0.0, 0.0, 46.08]], "symbols": "Cd Sb Ca Sb Cd Cd Sb Ca Sb Cd Cd Sb Ca Sb Cd Cd Sb Ca Sb Cd Cd Sb Ca Sb Cd Cd Sb Ca Sb Cd Cd Sb Ca Sb Cd Cd Sb Ca Sb Cd Cd Sb Ca Sb Cd Cd Sb Ca Sb Cd Cd Sb Ca Sb Cd Cd Sb Ca Sb Cd Cd Sb Ca Sb Cd Cd Sb Ca Sb Cd Cd Sb Ca Sb Cd Nb Ir Nb Ir Nb Ir Nb Ir Nb Ir Nb Ir Nb Ir Nb Ir Nb Ir Nb Ir Nb Ir Nb Ir Nb Ir Nb Ir Nb Ir Nb Ir Nb Ir Nb Ir Nb Ir Nb Ir Nb Ir Nb Ir Nb Ir Nb Ir Nb Ir Nb Ir Nb Ir Nb Ir Nb Ir Nb Ir Nb Ir Nb Ir Nb Ir Nb Ir Nb Ir Nb Ir", "substrate_atoms": 75, "positions_from_the_learned_potential_A": [[-7.0, 1.35, 6.8], [-9.33, 2.7, 7.34], [-9.33, 0.0, 9.31], [-7.0, 1.35, 11.08], [-9.33, 2.69, 12.09], [-7.0, 1.35, 14.06], [-9.33, 2.69, 15.07], [-9.33, 0.0, 16.87], [-7.0, 1.35, 18.66], [-9.33, 2.69, 19.67], [-7.0, 1.35, 21.64], [-9.37, 2.7, 22.67], [-9.25, -0.04, 24.41], [-6.95, 1.53, 26.57], [-9.52, 2.75, 26.77], [-2.33, 1.35, 6.8], [-4.67, 2.7, 7.34], [-4.67, 0.0, 9.31], [-2.33, 1.35, 11.08], [-4.67, 2.69, 12.09], [-2.33, 1.35, 14.06], [-4.67, 2.69, 15.07], [-4.67, 0.0, 16.87], [-2.33, 1.35, 18.66], [-4.67, 2.69, 19.67], [-2.33, 1.35, 21.64], [-4.69, 2.67, 22.65], [-4.59, 0.06, 24.51], [-2.35, 0.49, 27.07], [-4.41, 2.74, 27.2], [-4.67, 5.39, 6.8], [-7.0, -1.34, 7.34], [-7.0, 4.04, 9.31], [-4.67, 5.39, 11.08], [-7.0, -1.35, 12.09], [-4.67, 5.39, 14.06], [-7.0, -1.35, 15.07], [-7.0, 4.04, 16.87], [-4.67, 5.39, 18.66], [-7.0, -1.35, 19.67], [-4.67, 5.39, 21.64], [-6.97, -1.35, 22.67], [-7.09, 3.99, 24.41], [-4.68, 5.26, 25.84], [-6.81, -1.32, 26.78], [-9.33, -2.69, 6.8], [-0.0, 2.7, 7.34], [-11.66, -4.04, 9.31], [-9.33, -2.69, 11.08], [-11.66, -1.35, 12.09], [-9.33, -2.69, 14.06], [-11.66, -1.35, 15.07], [0.0, 0.0, 16.87], [-9.33, -2.69, 18.66], [-11.66, -1.35, 19.67], [-9.33, -2.69, 21.64], [-11.64, -1.37, 22.65], [-0.1, 0.06, 24.52], [-9.41, -2.48, 26.57], [-0.31, 2.73, 27.19], [-0.0, 5.39, 6.8], [-2.34, 6.74, 7.34], [-2.33, 4.04, 9.31], [-11.66, 1.35, 11.08], [-2.33, 6.73, 12.09], [-11.66, 1.35, 14.06], [-2.33, 6.73, 15.07], [-2.33, 4.04, 16.87], [-11.66, 1.35, 18.66], [-2.33, 6.73, 19.67], [-11.66, 1.35, 21.64], [-2.34, 6.78, 22.62], [-2.33, 4.09, 24.11], [-0.0, 5.27, 25.87], [-2.35, 4.96, 27.31], [-4.29, -1.27, 39.28], [-6.24, 4.79, 39.19], [-4.3, 4.79, 37.25], [-6.24, -1.28, 37.28], [-4.3, -1.27, 35.25], [-6.24, 4.78, 35.24], [-4.25, 4.77, 33.15], [-6.21, -1.28, 33.24], [-4.28, -1.28, 31.24], [-6.28, 4.74, 31.22], [-4.63, 5.08, 29.05], [-6.46, -1.26, 29.41], [-4.29, 2.77, 39.28], [-6.24, 0.74, 39.19], [-4.3, 0.75, 37.25], [-6.24, 2.76, 37.28], [-4.3, 2.77, 35.25], [-6.24, 0.74, 35.24], [-4.28, 0.76, 33.18], [-6.18, 2.77, 33.24], [-4.3, 2.79, 31.04], [-6.29, 0.77, 31.22], [-4.43, 0.53, 29.22], [-6.41, 2.8, 29.22], [-8.18, -1.27, 39.28], [-10.13, -3.3, 39.19], [-8.18, 4.79, 37.25], [-10.13, -1.28, 37.28], [-8.19, -1.27, 35.25], [-10.13, -3.3, 35.24], [-8.19, 4.79, 33.34], [-10.2, -1.27, 33.24], [-8.24, -1.29, 31.4], [-10.09, -3.26, 31.22], [-8.18, 4.78, 29.06], [-9.99, -1.24, 29.22], [-8.18, 2.77, 39.28], [-10.13, 0.74, 39.19], [-8.18, 0.75, 37.25], [-10.13, 2.76, 37.28], [-8.19, 2.77, 35.25], [-10.13, 0.74, 35.24], [-8.19, 0.74, 33.34], [-10.16, 2.76, 33.24], [-8.14, 2.75, 31.41], [-10.11, 0.7, 31.22], [-8.19, 0.71, 29.06], [-9.89, 2.77, 29.41], [-0.41, 2.77, 39.28], [-2.35, 0.74, 39.19], [-0.41, 0.75, 37.25], [-2.36, 2.76, 37.28], [-0.41, 2.77, 35.25], [-2.36, 0.74, 35.24], [-0.43, 0.76, 33.18], [-2.35, 2.76, 33.17], [-0.42, 2.79, 31.04], [-2.36, 0.78, 31.12], [-0.26, 0.51, 29.21], [-2.36, 2.72, 29.15], [-0.41, 6.81, 39.28], [-2.35, 4.79, 39.19], [-0.41, 4.79, 37.25], [-2.36, 6.81, 37.28], [-0.41, 6.81, 35.25], [-2.36, 4.78, 35.24], [-0.46, 4.78, 33.15], [-2.36, 6.81, 33.23], [-0.42, 6.8, 31.23], [-2.36, 4.76, 31.03], [-0.06, 5.09, 29.04], [-2.35, 6.83, 29.25]], "relaxed_positions_A": [[-7.0, 1.35, 6.8], [-9.33, 2.7, 7.34], [-9.33, 0.0, 9.31], [-7.0, 1.35, 11.08], [-9.33, 2.69, 12.09], [-7.0, 1.35, 14.06], [-9.33, 2.69, 15.07], [-9.33, 0.0, 16.87], [-7.0, 1.35, 18.66], [-9.33, 2.69, 19.67], [-7.0, 1.35, 21.64], [-9.36, 2.7, 22.66], [-9.22, 0.0, 24.49], [-6.95, 1.53, 26.64], [-9.54, 2.81, 26.89], [-2.33, 1.35, 6.8], [-4.67, 2.7, 7.34], [-4.67, 0.0, 9.31], [-2.33, 1.35, 11.08], [-4.67, 2.69, 12.09], [-2.33, 1.35, 14.06], [-4.67, 2.69, 15.07], [-4.67, 0.0, 16.87], [-2.33, 1.35, 18.66], [-4.67, 2.69, 19.67], [-2.33, 1.35, 21.64], [-4.68, 2.67, 22.65], [-4.6, 0.04, 24.56], [-2.35, 0.47, 27.22], [-4.41, 2.72, 27.22], [-4.67, 5.39, 6.8], [-7.0, -1.34, 7.34], [-7.0, 4.04, 9.31], [-4.67, 5.39, 11.08], [-7.0, -1.35, 12.09], [-4.67, 5.39, 14.06], [-7.0, -1.35, 15.07], [-7.0, 4.04, 16.87], [-4.67, 5.39, 18.66], [-7.0, -1.35, 19.67], [-4.67, 5.39, 21.64], [-6.98, -1.35, 22.67], [-7.13, 3.99, 24.48], [-4.68, 5.23, 25.83], [-6.75, -1.33, 26.89], [-9.33, -2.69, 6.8], [-0.0, 2.7, 7.34], [-11.66, -4.04, 9.31], [-9.33, -2.69, 11.08], [-11.66, -1.35, 12.09], [-9.33, -2.69, 14.06], [-11.66, -1.35, 15.07], [0.0, 0.0, 16.87], [-9.33, -2.69, 18.66], [-11.66, -1.35, 19.67], [-9.33, -2.69, 21.64], [-11.64, -1.37, 22.65], [-0.08, 0.05, 24.56], [-9.44, -2.41, 26.67], [-0.39, 2.74, 27.18], [-0.0, 5.39, 6.8], [-2.34, 6.74, 7.34], [-2.33, 4.04, 9.31], [-11.66, 1.35, 11.08], [-2.33, 6.73, 12.09], [-11.66, 1.35, 14.06], [-2.33, 6.73, 15.07], [-2.33, 4.04, 16.87], [-11.66, 1.35, 18.66], [-2.33, 6.73, 19.67], [-11.66, 1.35, 21.64], [-2.33, 6.78, 22.61], [-2.32, 4.11, 24.14], [-0.0, 5.3, 25.9], [-2.37, 5.0, 27.36], [-4.28, -1.31, 39.34], [-6.23, 4.75, 39.25], [-4.29, 4.75, 37.31], [-6.23, -1.31, 37.34], [-4.29, -1.31, 35.31], [-6.23, 4.75, 35.3], [-4.25, 4.71, 33.21], [-6.19, -1.31, 33.29], [-4.24, -1.33, 31.32], [-6.31, 4.73, 31.31], [-4.59, 4.86, 29.2], [-6.28, -1.29, 29.49], [-4.28, 2.73, 39.34], [-6.23, 0.71, 39.25], [-4.29, 0.71, 37.31], [-6.23, 2.73, 37.34], [-4.29, 2.73, 35.31], [-6.23, 0.71, 35.3], [-4.28, 0.75, 33.21], [-6.2, 2.74, 33.32], [-4.31, 2.78, 31.17], [-6.3, 0.74, 31.29], [-4.38, 0.69, 29.38], [-6.51, 2.8, 29.25], [-8.17, -1.31, 39.34], [-10.12, -3.33, 39.25], [-8.17, 4.75, 37.31], [-10.12, -1.31, 37.34], [-8.18, -1.31, 35.31], [-10.12, -3.33, 35.3], [-8.2, 4.8, 33.38], [-10.18, -1.31, 33.29], [-8.2, -1.3, 31.38], [-10.05, -3.29, 31.27], [-8.13, 4.88, 29.16], [-10.15, -1.22, 29.24], [-8.17, 2.73, 39.34], [-10.12, 0.71, 39.25], [-8.17, 0.71, 37.31], [-10.12, 2.73, 37.34], [-8.18, 2.73, 35.31], [-10.12, 0.71, 35.3], [-8.17, 0.65, 33.39], [-10.12, 2.72, 33.29], [-8.12, 2.7, 31.46], [-10.07, 0.67, 31.3], [-8.21, 0.56, 29.11], [-9.83, 2.73, 29.5], [-0.4, 2.73, 39.34], [-2.34, 0.71, 39.25], [-0.4, 0.71, 37.31], [-2.34, 2.73, 37.34], [-0.4, 2.73, 35.31], [-2.35, 0.71, 35.3], [-0.4, 0.7, 33.24], [-2.33, 2.73, 33.25], [-0.43, 2.79, 31.21], [-2.33, 0.75, 31.2], [-0.25, 0.59, 29.36], [-2.34, 2.7, 29.21], [-0.4, 6.78, 39.34], [-2.34, 4.75, 39.25], [-0.4, 4.75, 37.31], [-2.34, 6.77, 37.34], [-0.4, 6.77, 35.31], [-2.35, 4.75, 35.3], [-0.44, 4.76, 33.22], [-2.34, 6.78, 33.27], [-0.4, 6.77, 31.3], [-2.33, 4.75, 31.11], [-0.04, 5.07, 29.11], [-2.34, 6.82, 29.32]], "largest_force_eV_per_A": 0.063}, "notes_on_the_results": {"warnings": ["The joined cell has rearranged, moving an atom of Cd in CaCd₂Sb₂ by 1.7 Å, and another search could end elsewhere."]}, "run_times": ["structure search with the learned potential PET-MAD and D3 (147 atoms): 281 s on 16 vCPUs (AMD EPYC).", "r²SCAN+rVV10 potentials and edges of a bulk crystal in our DFT code (5 atoms): 4 s on 16 vCPUs (AMD EPYC).", "HSE06 band edges of a bulk crystal in our DFT code (5 atoms): 7 s on 16 vCPUs (AMD EPYC).", "r²SCAN+rVV10 relaxation of a slab in our DFT code, 3 runs (72 to 147 atoms): 137 to 1,116 s each on 16 vCPUs (AMD EPYC).", "r²SCAN+rVV10 single point of a slab in our DFT code (147 atoms): 284 s on 60 vCPUs (Intel Xeon).", "r²SCAN+rVV10 single point of a slab in our DFT code, 2 runs (72 to 75 atoms): 108 to 141 s each on 16 vCPUs (AMD EPYC)."]}